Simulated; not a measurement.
{"series": "The 180° wall on (10-10), the zigzag inversion boundary IDB*, in AlN with about 92% of its Al replaced, in arrangement 1", "what_changes": "the guests", "about": "These values are gathered from the members' own records, and the series may have further members that aren't given here. A pair of members is compared in the methods that have both. The methods disagree on it if two put it in opposite orders, each by more than any stated margin, and it's otherwise too close to tell if one is within that margin. Signs are counted likewise. A percentage is null where the mean size is within the margin. Agreement between methods doesn't show that they're right.", "quantities": [{"quantity": "the wall's energy, in mJ/m²", "methods_and_checks": ["Plane-wave PAW DFT at 0 K in the DFT code. The structures are r²SCAN+rVV10's, and the other methods are single points on those, scaled to their own lattices. No directly measured wall energy was found to check these against."], "members": [{"member": "Ga", "r²SCAN+rVV10": 341.0, "r²SCAN": 324.0, "PBEsol": 318.0, "LDA": 341.0, "HSE06": 317.0}, {"member": "In", "r²SCAN+rVV10": 242.0, "r²SCAN": 228.0, "PBEsol": 217.0, "LDA": 234.0, "HSE06": 216.0}], "agreement": {"margin": 10.0, "all methods": {"on_each_member's_sign": {"agree": 2, "disagree": 0}, "on_each_pair's_order": {"agree": 1, "disagree": 0}}, "r²SCAN against r²SCAN+rVV10": {"on_each_member's_sign": {"agree": 2, "disagree": 0}, "on_each_pair's_order": {"agree": 1, "disagree": 0}, "mean_difference": -15.5, "mean_absolute_difference_as_percent_of_the_mean_size": 5.3, "mean_absolute_difference_in_changes_between_members_as_percent_of_their_mean_size": 3.0}, "PBEsol against r²SCAN+rVV10": {"on_each_member's_sign": {"agree": 2, "disagree": 0}, "on_each_pair's_order": {"agree": 1, "disagree": 0}, "mean_difference": -24.0, "mean_absolute_difference_as_percent_of_the_mean_size": 8.2, "mean_absolute_difference_in_changes_between_members_as_percent_of_their_mean_size": 2.0}, "LDA against r²SCAN+rVV10": {"on_each_member's_sign": {"agree": 2, "disagree": 0}, "on_each_pair's_order": {"agree": 1, "disagree": 0}, "mean_difference": -4.0, "mean_absolute_difference_as_percent_of_the_mean_size": 1.4, "mean_absolute_difference_in_changes_between_members_as_percent_of_their_mean_size": 8.1}, "HSE06 against r²SCAN+rVV10": {"on_each_member's_sign": {"agree": 2, "disagree": 0}, "on_each_pair's_order": {"agree": 1, "disagree": 0}, "mean_difference": -25.0, "mean_absolute_difference_as_percent_of_the_mean_size": 8.6, "mean_absolute_difference_in_changes_between_members_as_percent_of_their_mean_size": 2.0}}}, {"quantity": "the mean barrier to one step of the wall, in mJ/m²", "methods_and_checks": ["Plane-wave PAW DFT at 0 K in the DFT code. The structures are r²SCAN+rVV10's, and the other methods are single points on those, scaled to their own lattices. These barriers are for a periodic cell, and none has been checked against a measurement. In AlN eight defects' effects on one changed by 100% of their mean size, on average, in a cell of twice the area. The wall was held flat, so that all the rows of atoms in one plane reverse together. A wall that moves row by row meets lower barriers."], "members": [{"member": "Ga", "r²SCAN+rVV10": 573.0, "r²SCAN": 571.0, "PBEsol": 538.0, "LDA": 567.0, "HSE06": 575.0}, {"member": "In", "r²SCAN+rVV10": 410.0, "r²SCAN": 409.0, "PBEsol": 388.0, "LDA": 409.0, "HSE06": 415.0}], "agreement": {"margin": 10.0, "all methods": {"on_each_member's_sign": {"agree": 2, "disagree": 0}, "on_each_pair's_order": {"agree": 1, "disagree": 0}}, "r²SCAN against r²SCAN+rVV10": {"on_each_member's_sign": {"agree": 2, "disagree": 0}, "on_each_pair's_order": {"agree": 1, "disagree": 0}, "mean_difference": -1.5, "mean_absolute_difference_as_percent_of_the_mean_size": 0.3, "mean_absolute_difference_in_changes_between_members_as_percent_of_their_mean_size": 0.6}, "PBEsol against r²SCAN+rVV10": {"on_each_member's_sign": {"agree": 2, "disagree": 0}, "on_each_pair's_order": {"agree": 1, "disagree": 0}, "mean_difference": -28.5, "mean_absolute_difference_as_percent_of_the_mean_size": 5.8, "mean_absolute_difference_in_changes_between_members_as_percent_of_their_mean_size": 8.0}, "LDA against r²SCAN+rVV10": {"on_each_member's_sign": {"agree": 2, "disagree": 0}, "on_each_pair's_order": {"agree": 1, "disagree": 0}, "mean_difference": -3.5, "mean_absolute_difference_as_percent_of_the_mean_size": 0.7, "mean_absolute_difference_in_changes_between_members_as_percent_of_their_mean_size": 3.1}, "HSE06 against r²SCAN+rVV10": {"on_each_member's_sign": {"agree": 2, "disagree": 0}, "on_each_pair's_order": {"agree": 1, "disagree": 0}, "mean_difference": 3.5, "mean_absolute_difference_as_percent_of_the_mean_size": 0.7, "mean_absolute_difference_in_changes_between_members_as_percent_of_their_mean_size": 1.8}}}]}